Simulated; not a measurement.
{"property": "ideal shear strength", "host": "RuSi", "host_structure": "B2", "load": "shear on (1 1 0) along [0 0 1]", "series": ["Ideal strengths of B2 RuSi", "The ideal strength of B2 crystals in shear on (1 1 0) along [0 0 1]"], "definition": "The crystal's (1 1 0) planes, whose normal is z, are sheared evenly towards [0 0 1], which is x, with its atoms and the other five stresses relaxed. The ideal strength is the first peak of the true stress against the engineering strain, along a path that keeps the cell's periodicity and the symmetry that the load leaves. It is an upper bound for a crystal with no defects, and real ones usually fail far below it.", "method": "r²SCAN, PBEsol and RPBE each relaxed the crystal and followed its own path, in VASP 6.6.1 (a patched build), in a cell of 2 atoms with 6,750 k-points and Methfessel–Paxton smearing of 0.2 eV. All values are from plane waves to 600 eV and the PAW datasets Ru_sv_GW and Si. Stresses were corrected for the basis's Pulay stress. An optimiser of ours relaxed whatever the load's symmetry leaves free, until what was left should change the stress by about 1% or 0.02 GPa, though a point, even the peak, can be some 6% high where the crystal is about to give way. The highest point was then nudged, within that symmetry, and relaxed again more tightly. A fall of under 2% or 0.12 GPa isn't counted as a peak. The peak is the highest calculated point, so its strain can be off by half a step, and its stress can be about 2% low. The runs had no spin, and at the highest stress a start from parallel moments found no lower state. r²SCAN's path was tested near its highest stress, and further back if it was unstable there. The test took the phonons by finite displacements (Phonopy), at the 16 wavevectors of a supercell of 32 atoms with 192 k-points, and long waves in every direction from the elastic constants under that stress. It misses instabilities at other wavevectors, and any that has healed by that strain. Wavevectors are in the conventional cell's reciprocal vectors. A long wave's stiffness isn't given where a phonon at Γ is imaginary. There is no spin–orbit coupling, zero-point motion or temperature.", "known_errors": "On the cases calculated so far, the main method missed its check against published measurements, most of them taken from abstracts or at second hand: a crystal's lowest limit in shear differed from the stress at an indenter's first pop-in by 38% (1.9 GPa) at the median of 22 crystals, and was the higher in 12, and the order was right in 83% of the pairs whose measurements differ by over 30%. In a sample of cases, a finer k-mesh with less smearing moved most peaks by under 1%, but several metals' by up to 7%. Where a curve pauses, the mesh can also decide whether that pause counts as the first peak, and so change the value severalfold. Single points in a second code, our DFT code, on the same structures gave most peak stresses within 2%, and all over 1 GPa within 6%. A metal's first slope is less certain than its peak. ", "peak_stress_GPa": {"r2SCAN": 17.1, "PBEsol": 17.2, "RPBE": 14.4}, "agreement": "The methods span 2.8 GPa, or 17% of their mean size.", "strain_at_the_peak_percent": {"r2SCAN": 28.0, "PBEsol": 28.0, "RPBE": 28.0}, "how_the_path_ends": {"r2SCAN, PBEsol and RPBE": "The stress passes through a smooth peak."}, "earlier_instability": "In r²SCAN the path becomes unstable at about 11.8% strain and 10.9 GPa, which is 64% of its highest stress, by a soft phonon at q = (0.5, 0.5, 0). Beyond that the crystal would leave this path. It may fail there, or turn into a less symmetric form that carries more, which wasn't followed.", "peak_stress_over_modulus_under_this_load_r2SCAN": 0.227, "unstrained_crystal": {"space_group": "Pm-3m (221)", "conventional_cell_to_which_the_indices_refer": {"r2SCAN": {"a_ang": 2.913}, "PBEsol": {"a_ang": 2.911}, "RPBE": {"a_ang": 2.948}}, "modulus_under_this_load_from_the_elastic_constants_r2SCAN_GPa": 75, "the_same_from_a_parabola_through_the_path's_first_three_points_r2SCAN_GPa": 71, "structure_r2SCAN": {"cell_ang": [[0.0, 2.06, 2.06], [0.0, -2.06, 2.06], [2.913, 0.0, 0.0]], "atoms_ang": ["Ru 0.000 0.000 0.000", "Si 1.457 0.000 2.060"]}}, "path_r2SCAN": {"columns": ["strain_percent", "stress_GPa", "energy_meV_per_atom", "volume_change_percent", "strain_along_z_percent", "the_Ru–Si_bond_that_stretches_most_ang"], "rows": ["0.0 | 0.0 | 0.0 | 0.0 | 0.0 | 2.523", "1.4 | 1.05 | 0.6 | 0.0 | 0.0 | 2.54", "3.5 | 2.86 | 3.6 | 0.1 | 0.0 | 2.566", "7.0 | 6.33 | 16.0 | 0.4 | 0.3 | 2.615", "10.5 | 9.78 | 37.6 | 0.9 | 1.0 | 2.672", "14.0 | 12.8 | 68.0 | 1.6 | 2.0 | 2.736", "17.5 | 15.1 | 105.3 | 2.4 | 3.2 | 2.804", "21.0 | 16.4 | 146.9 | 3.3 | 4.6 | 2.876", "24.5 | 17.0 | 190.3 | 4.3 | 6.0 | 2.949", "28.0 | 17.1 | 234.3 | 5.3 | 7.3 | 3.022", "31.5 | 17.0 | 277.8 | 6.4 | 8.7 | 3.096", "35.0 | 16.7 | 320.7 | 7.4 | 9.9 | 3.168"]}, "tests_of_stability_r2SCAN": {"columns": ["strain_percent", "lowest_phonon", "stiffness_of_the_softest_long_wave_GPa"], "rows": ["7.0 | 3.41 THz at q = (0.5, 0.5, 0) | 81.2", "10.5 | 1.79 THz at q = (0.5, 0.5, 0) | 73.6", "14.0 | 2.34i THz at q = (0.5, 0.5, 0) | –", "24.5 | 4.61i THz at q = (0.5, 0.5, 0) | –"]}, "path_PBEsol_strain_percent_and_stress_GPa": "0.0 0.0; 1.4 1.09; 3.5 2.94; 7.0 6.4; 10.5 9.79; 14.0 12.7; 17.5 14.9; 21.0 16.3; 24.5 17.0; 28.0 17.2; 31.5 17.1; 35.0 17.0; 38.5 16.8", "path_RPBE_strain_percent_and_stress_GPa": "0.0 0.0; 1.4 0.92; 3.5 2.43; 7.0 5.26; 10.5 8.15; 14.0 10.7; 17.5 12.5; 21.0 13.6; 24.5 14.2; 28.0 14.4; 31.5 14.4; 35.0 14.4; 38.5 14.3; 42.0 14.0", "at_the_highest_stress_r2SCAN": {"space_group": "C2/m (12)", "stresses_xx_yy_zz_yz_xz_xy_GPa_tension_positive": [0.0, 0.0, 0.0, 0.0, 17.1, 0.0], "bonds_in_the_cell_with_their_lengths_unstrained_and_here_ang": ["2 Ru–Si: 2.52 to 3.02", "2 Ru–Ru: 2.91 to 3.03", "2 Si–Si: 2.91 to 3.03", "1 Ru–Ru: 2.91 to 2.97", "1 Si–Si: 2.91 to 2.97", "4 Ru–Si: 2.52 to 2.48", "2 Ru–Si: 2.52 to 2.39"], "structure": {"cell_ang": [[0.577, 1.985, 2.211], [0.577, -1.985, 2.211], [2.967, 0.0, 0.0]], "atoms_ang": ["Ru 0.000 0.000 0.000", "Si 2.060 0.000 2.211"]}}, "run_times": ["r²SCAN relaxation of the crystal, in VASP (2 atoms): 210 s on 16 vCPUs (AMD EPYC).", "r²SCAN relaxations along the path, in VASP, 2 runs (2 atoms): 1,077 to 1,224 s each on 16 vCPUs (AMD EPYC).", "r²SCAN single point at the peak, and a trial of moments, in VASP (2 atoms): 580 s on 16 vCPUs (AMD EPYC).", "r²SCAN phonons and stiffness of the unstrained crystal, in VASP (32 atoms): 1,200 s on 32 vCPUs (AMD EPYC).", "r²SCAN phonons and stiffness of the strained crystal, in VASP, 4 runs (32 atoms): 6,636 to 8,503 s each on 32 vCPUs (AMD EPYC, Intel Xeon).", "PBEsol relaxation of the crystal, in VASP (2 atoms): 18 s on 16 vCPUs (AMD EPYC).", "PBEsol relaxations along the path, in VASP (2 atoms): 1,071 s on 16 vCPUs (AMD EPYC).", "RPBE relaxation of the crystal, in VASP (2 atoms): 32 s on 16 vCPUs (AMD EPYC).", "RPBE relaxations along the path, in VASP (2 atoms): 1,146 s on 16 vCPUs (AMD EPYC)."]}